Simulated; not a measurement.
{"formula": "FrCuGaF6", "space_group": "Imma", "property": "effective masses", "method": {"name": "r²SCAN without spin–orbit coupling or phonons, as the bare bands' conductivity masses, averaged over each edge's carriers at 300 K", "program": "The DFT code and BoltzTraP2 26.3.1"}, "notes": ["A carrier's mass is the harmonic mean over directions.", "The distance to the next band is the least at one k-point, among the states within 0.1 eV of the edge.", "The moments are held in their order, which a real crystal may have lost at 300 K. Another order, even of nearly the same energy, can halve or double a heavy mass.", "Values are capped at 50 mₑ. A heavier mass is only rough, and the interpolation's noise can make it far too light.", "Coordinates of k are in the reciprocal axes of the conventional cell.", "The remaining notes are on the crystal's structure and ground state.", "Nearly all the compounds of Fr from which the hull is built are copies of like elements' compounds, so a missing competing phase is likelier than usual.", "r²SCAN can choose the wrong magnetic order, or give one to a crystal that really has none."], "caution": "Some of these results are doubtful; see the notes after them.", "values": {"electron_mass_mₑ": 12, "electron_masses_by_direction_mₑ": {"along a": 4.8, "along b": 41, "along c": 46}, "electron_density_of_states_mass_mₑ": 11, "effective_density_of_conduction_states_at_300_K_per_cm3": 8.7e+20, "conduction_bottom_at": "zone-boundary point k = (0.5, 0, 0.5)", "distance_to_the_next_conduction_band_of_its_spin_eV": 2.89, "hole_mass_mₑ": 22, "hole_masses_by_direction_mₑ": {"along c": 16, "along b": 18, "along a": "over 50"}, "hole_density_of_states_mass_mₑ": 12, "effective_density_of_valence_states_at_300_K_per_cm3": 1e+21, "valence_top_at": "Γ", "distance_to_the_next_valence_band_of_its_spin_eV": 0.66}, "structure": {"cell": {"a": 7.093, "b": 7.413, "c": 10.506}, "sites": [["Fr", "4e", 0, 0.25, 0.6231], ["Cu", "4c", 0.25, 0.25, 0.25], ["Ga", "4a", 0, 0, 0], ["F", "4e", 0, 0.25, 0.3125], ["F", "4e", 0, 0.25, 0.9439], ["F", "16j", 0.1885, 0.047, 0.12]], "relaxed_in": "r²SCAN", "starting_structure": "a guess, made by putting other elements into another crystal's structure, with its cell estimated from like compounds, by learned potentials and a fit to DFT's volumes"}, "ground_state": {"method": "r²SCAN", "program": "dft", "energy_above_hull_meV_per_atom": 0, "magnetic_order": "antiferromagnetic"}, "notes_on_the_results": {"notes": ["Holes, whose edge lies at Γ: 15.8 mₑ along c, 18.0 along b and 54 along a, with a harmonic mean of 21.8. Their density-of-states mass, with all bands and valleys, is 11.9 mₑ. At the edge's own wavevector, the next band of its spin lies 0.75 eV lower. Among the states within 0.1 eV of the edge, that vertical distance falls to about 0.66 eV.", "The gap of these bands, 1.16 eV, is well under HSE06's, 4.53, but HSE06 can overstate the gaps of such compounds, so either may be the nearer.", "The remaining notes are on the crystal's structure and ground state.", "Without a U, the gap in r²SCAN of a compound with moments on an open d shell can be several times too narrow."], "on_the_method": {"known_error": "We have no test on magnets or on bands as narrow as its electrons' and holes', whose masses depend strongly on the functional, and whose real carriers often hop as small polarons."}}, "run_times": {"this_property": ["r²SCAN single point with band energies, 4 runs (18 atoms, 144 k-points, spin-polarised): from 52 s (bands at 57 k-points) to 2.0 min (bands at 320 k-points) on 16 vCPUs, summing to 6.0 min.", "BoltzTraP2, band interpolation and Boltzmann transport (18 atoms, 4 bands, 301 irreducible k-points): 4 s on 4 vCPUs (AMD EPYC).", "Together these used 97 vCPU-minutes."]}}